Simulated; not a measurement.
{"material": "I4/mmm Ba₂HfS₄(110) on Fd-3m La₂Zr₂O₇(110)", "family": "junctions of semiconductors and insulators", "design": {"substrate": "La2Zr2O7", "film": "Ba2HfS4", "fit": 1}, "method": "One abrupt interface between two stoichiometric slabs in vacuum, at 0 K, with the film strained to the substrate. Indices are on the axes of each space group's standard setting. Each crystal was relaxed beforehand in r²SCAN+rVV10 in VASP. The learned potential PET-MAD ranked its faces and endings, and with D3 chose the arrangement, and but for magnetic metals and some other magnets set the film's thinning and inner displacements and each slab's far face, which DFT holds as they are. r²SCAN+rVV10 in our DFT code (PAW, 480 eV, dipole correction) relaxed up to 6 Å on each side of the interface, and the same atoms of each slab alone, for up to three pairs of endings. The values are those of the pair with the highest work of separation less the cost of its two cuts, which is the potential's less what the bare slabs gain in DFT. Band edges are those of the unstrained bulk crystals in HSE06, plus any spin–orbit shift from r²SCAN in VASP, lined up by the atoms' potentials in each slab's middle, and followed to the interface along any field there.", "check_against_measurements": {"summary": "The valence offsets were compared with published measurements on 103 pairs, whatever face was measured, and the conduction offsets on 40, many of them derived from measured gaps. They were 0.91 and 0.93 eV off (root mean square). Half of the valence offsets were within 0.38 eV, but 19 missed by over 1 eV, and the worst by 3.9 eV. Sorted afterwards, those with a face that is said to be made neutral by a partly filled plane, or with a warning of a field, did no better than predicting no change, and those with a gap of over 6 eV were about 1.2 eV off. The work and the dipole are unchecked. About a fifth of the library was added after this comparison: most of its magnets, ordered alloys and semimetals, every crystal of over 24 atoms, and those with Pr, Nd or a noble gas.", "properties": {"valence offset": {"bar": "missed, with a mean error in a change of 0.92 eV, against a bar of 0.35 and 1.76 for predicting no change", "least_change_taken_as_resolved": "0.95 eV"}, "conduction offset": {"bar": "missed, with a mean error in a change of 0.70 eV, against a bar of 0.35 and 1.42 for predicting no change", "least_change_taken_as_resolved": "0.95 eV"}}}, "known_limit": "Our DFT code often warns that a k-mesh, which is shifted off Γ, lacks the crystal's symmetry. For 107 bulk crystals with that warning, the HSE06 gaps were within 0.1 eV of VASP's. Its effect on the slabs is untested.", "warnings": ["Nothing tests how far the two crystals would react in time, or whether this interface could be grown. Other faces, endings or oxygen contents can give very different values."], "caution": "Some of these results are doubtful; see the notes after them.", "substrate": {"formula": "La2Zr2O7", "space_group": "Fd-3m", "lattice_lengths_A": [10.784, 10.784, 10.784], "face": "(110)", "cells_in_the_ending": 1, "outer_planes_before_relaxing": "O₂, LaZr at 0.3 Å, O₂ at 0.7 Å, La₂Zr₂O₆ at 2.2 Å (the cut goes through a plane of O₄, and leaves it partly filled, with O₂)", "on_the_relaxed_bare_face": "each element's outermost atom lies at a depth of 0.0 Å for O, 0.4 Å for La and 0.6 Å for Zr", "hse06_gap_eV": 5.55, "r2scan_rvv10_gap_without_spin_orbit_coupling_eV": 4.49, "spin_orbit_coupling_included": true, "bare_ionisation_energy_eV": 6.55, "bare_electron_affinity_eV": 1.01}, "film": {"formula": "Ba2HfS4", "space_group": "I4/mmm", "lattice_lengths_A": [4.922, 4.922, 15.737], "face": "(110)", "cells_in_the_ending": 1, "outer_planes_before_relaxing": "S, Ba₂HfS₂ at 1.7 Å (the cut goes through a plane of S₂, and leaves it partly filled, with S)", "on_the_relaxed_bare_face": "each element's outermost atom lies at a depth of 0.0 Å for S, 1.5 Å for Hf and 1.7 Å for Ba", "note": "The lattice lengths are the unstrained crystal's, and the bare levels the strained film's.", "hse06_gap_eV": 1.62, "r2scan_rvv10_gap_without_spin_orbit_coupling_eV": 1.15, "spin_orbit_coupling_included": true, "bare_ionisation_energy_eV": 6.33, "bare_electron_affinity_eV": 4.7}, "fit": "3 cells of Ba₂HfS₄(110) on 2 of La₂Zr₂O₇(110), with [3-3-1] along [1-1-2], in 164.5 Å² and 367 atoms; the film is strained by +3.3% and −3.1% in the plane and −0.3% along its normal", "values": {"valence_offset_eV": 1.5, "conduction_offset_eV": -2.43, "work_of_separation_J_per_m2": 0.77, "shortest_distance_across_A": 1.94, "interface_dipole_eV": 1.27, "alignment": "straddling (type I), with the lower conduction edge in Ba₂HfS₄ and the higher valence edge in Ba₂HfS₄"}, "standard_errors": {}, "definitions": {"valence_offset_eV": "The film's valence edge less the substrate's.", "conduction_offset_eV": "The film's conduction edge less the substrate's.", "work_of_separation_J_per_m2": "The energy to part the interface into two relaxed slabs, with the film still strained.", "shortest_distance_across_A": "The shortest distance between an atom of the substrate and one of the film.", "interface_dipole_eV": "How far joining raises the film's levels against the substrate's, from where a common vacuum level puts them."}, "search": ["the learned potential PET-MAD, with D3's dispersion, relaxed 32 placings, and has a work of separation of 0.81 J/m² for this one", "La₂Zr₂O₇ ends, before relaxing and in one cell of its face, in O₂, LaZr at 0.3 Å, O₂ at 0.7 Å, La₂Zr₂O₆ at 2.2 Å (the cut goes through a plane of O₄, and leaves it partly filled, with O₂)", "Ba₂HfS₄ ends, before relaxing and in one cell of its face, in S, Ba₂HfS₂ at 1.7 Å (the cut goes through a plane of S₂, and leaves it partly filled, with S)"], "other_endings": [], "bonding": "shortest distance across 1.94 Å (Hf–O, the film's atom first); contacts within 1.17 times their covalent radii and 0.7 Å of both atoms' shortest: Hf–O 1.2 per nm² at 1.94–2.02 Å, Ba–O 1.8 per nm² at 2.63–2.88 Å, S–Zr 1.8 per nm² at 2.73–3.25 Å, S–La 3.0 per nm² at 2.93–3.53 Å", "structure": {"cell_A": [[7.625, 10.784, 0.0], [-7.625, 10.784, 0.0], [0.0, 0.0, 57.6]], "symbols": "O O La Zr O O La La Zr Zr O O O O O O O O O O La La Zr Zr O O O O La La Zr Zr O O O O O O O O O O La La Zr Zr O O O O La La Zr Zr O O O O O O O O O O La La Zr Zr O O O O La La Zr Zr O O O O O O O O O O La La Zr Zr O O O O La La Zr Zr O O O O O O O O La Zr O O O O La Zr O O La La Zr Zr O O O O O O O O O O La La Zr Zr O O O O La La Zr Zr O O O O O O O O O O La La Zr Zr O O O O La La Zr Zr O O O O O O O O O O La La Zr Zr O O O O La La Zr Zr O O O O O O O O O O La La Zr Zr O O O O La La Zr Zr O O O O O O O O La Zr O O S Ba Ba Hf S S S S Ba Ba Hf S S S S Ba Ba Hf S S S S Ba Ba Hf S S S S Ba Ba Hf S S S S Ba Ba Hf S S S S Ba Ba Hf S S S S Ba Ba Hf S S S S Ba Ba Hf S S S S Ba Ba Hf S S S S Ba Ba Hf S S S S Ba Ba Hf S S S S Ba Ba Hf S S S S Ba Ba Hf S S S S Ba Ba Hf S S S S Ba Ba Hf S S S S Ba Ba Hf S S S S Ba Ba Hf S S S S Ba Ba Hf S S S S Ba Ba Hf S S S S Ba Ba Hf S S S", "substrate_atoms": 220, "positions_from_the_learned_potential_A": [[-1.7, 18.92, 6.76], [1.7, 8.14, 6.76], [3.81, 9.62, 6.99], [-0.0, 9.26, 7.08], [-6.13, 10.79, 7.31], [-1.49, 10.79, 7.31], [1.93, 6.74, 8.76], [-1.93, 17.53, 8.76], [-5.82, 11.99, 8.93], [-1.81, 11.98, 8.93], [3.81, 8.34, 8.8], [0.0, 5.55, 8.91], [0.0, 2.13, 8.85], [-3.81, 11.46, 8.63], [0.0, 8.57, 8.92], [-3.81, 16.01, 8.84], [-6.03, 10.75, 10.45], [-5.37, 13.49, 10.3], [-2.26, 13.5, 10.3], [-1.6, 10.75, 10.45], [-0.0, 4.05, 10.6], [3.81, 9.31, 10.84], [-0.0, 9.36, 10.83], [-3.81, 14.9, 10.61], [-1.6, 18.89, 11.09], [-2.24, 16.17, 11.12], [2.24, 5.39, 11.11], [1.6, 8.11, 11.09], [-1.91, 12.13, 12.65], [-5.72, 12.13, 12.65], [-1.91, 17.52, 12.65], [1.91, 6.74, 12.65], [0.0, 2.7, 12.65], [-3.81, 10.78, 12.65], [3.81, 7.63, 12.65], [0.0, 5.85, 12.65], [-3.81, 13.94, 12.65], [0.0, 10.32, 12.65], [-2.23, 16.18, 14.23], [-1.58, 18.87, 14.23], [1.58, 8.09, 14.23], [2.23, 5.39, 14.23], [3.81, 9.44, 14.55], [0.0, 4.04, 14.55], [-3.81, 14.83, 14.55], [0.0, 9.44, 14.55], [-5.39, 13.48, 14.88], [-6.05, 10.78, 14.88], [-1.58, 10.78, 14.88], [-2.23, 13.48, 14.88], [1.91, 6.74, 16.46], [-1.91, 17.52, 16.46], [-5.72, 12.13, 16.46], [-1.91, 12.13, 16.46], [3.81, 8.09, 16.46], [0.0, 5.39, 16.46], [0.0, 2.23, 16.46], [-3.81, 11.25, 16.46], [0.0, 8.55, 16.46], [-3.81, 15.71, 16.46], [-6.05, 10.78, 18.04], [-5.39, 13.48, 18.04], [-2.23, 13.48, 18.04], [-1.58, 10.78, 18.04], [0.0, 4.04, 18.37], [3.81, 9.44, 18.37], [-0.0, 9.44, 18.37], [-3.81, 14.83, 18.37], [-1.58, 18.87, 18.69], [-2.23, 16.18, 18.69], [2.23, 5.39, 18.69], [1.58, 8.09, 18.69], [-1.91, 12.13, 20.27], [-5.72, 12.13, 20.27], [-1.91, 17.52, 20.27], [1.91, 6.74, 20.27], [0.0, 2.7, 20.27], [-3.81, 10.78, 20.27], [3.81, 7.63, 20.27], [0.0, 5.85, 20.27], [-3.81, 13.94, 20.27], [0.0, 10.32, 20.27], [-2.26, 16.2, 21.87], [-1.56, 18.93, 21.79], [1.56, 8.07, 21.92], [2.26, 5.39, 21.79], [3.88, 9.26, 22.09], [0.04, 4.03, 22.29], [-3.86, 14.89, 22.31], [-0.01, 9.4, 22.16], [-5.42, 13.48, 22.67], [-5.88, 10.77, 22.38], [-1.57, 10.84, 22.57], [-2.23, 13.57, 22.6], [1.94, 6.7, 24.11], [-1.87, 17.32, 24.24], [-5.99, 11.94, 24.03], [-1.83, 12.2, 24.01], [3.89, 8.26, 24.25], [0.06, 5.61, 23.84], [-0.04, 2.36, 24.19], [-3.84, 11.54, 24.26], [-0.32, 8.63, 24.08], [-3.88, 15.94, 24.1], [-5.99, 10.91, 25.91], [-1.46, 11.18, 25.87], [3.32, 9.58, 26.02], [0.32, 19.98, 25.69], [-1.07, 18.44, 26.46], [1.41, 8.11, 26.22], [-1.7, 8.13, 6.76], [1.7, 18.92, 6.76], [-3.82, 9.62, 6.99], [-0.0, 20.04, 7.08], [1.49, 10.79, 7.31], [6.13, 10.79, 7.31], [1.93, 17.53, 8.76], [-1.93, 6.74, 8.76], [1.81, 11.99, 8.93], [5.82, 11.98, 8.93], [-3.82, 8.34, 8.8], [0.0, 16.33, 8.91], [0.0, 12.92, 8.85], [3.81, 11.46, 8.63], [0.0, 19.35, 8.92], [3.81, 16.01, 8.84], [1.6, 10.75, 10.45], [2.25, 13.49, 10.3], [5.37, 13.5, 10.3], [6.03, 10.75, 10.45], [-0.0, 14.84, 10.6], [-3.81, 9.31, 10.84], [-0.0, 20.14, 10.83], [3.81, 14.9, 10.61], [-1.6, 8.11, 11.09], [-2.24, 5.39, 11.12], [2.24, 16.17, 11.11], [1.6, 18.89, 11.09], [5.72, 12.13, 12.65], [1.91, 12.13, 12.65], [-1.91, 6.74, 12.65], [1.91, 17.52, 12.65], [0.0, 13.48, 12.65], [3.81, 10.78, 12.65], [-3.81, 7.63, 12.65], [-0.0, 16.64, 12.65], [3.81, 13.94, 12.65], [-0.0, 21.11, 12.65], [-2.23, 5.39, 14.23], [-1.58, 8.09, 14.23], [1.58, 18.87, 14.23], [2.23, 16.18, 14.23], [-3.81, 9.44, 14.55], [-0.0, 14.83, 14.55], [3.81, 14.83, 14.55], [0.0, 20.22, 14.55], [2.23, 13.48, 14.88], [1.58, 10.78, 14.88], [6.05, 10.78, 14.88], [5.39, 13.48, 14.88], [1.91, 17.52, 16.46], [-1.91, 6.74, 16.46], [1.91, 12.13, 16.46], [5.72, 12.13, 16.46], [-3.81, 8.09, 16.46], [-0.0, 16.18, 16.46], [0.0, 13.02, 16.46], [3.81, 11.25, 16.46], [-0.0, 19.33, 16.46], [3.81, 15.71, 16.46], [1.58, 10.78, 18.04], [2.23, 13.48, 18.04], [5.39, 13.48, 18.04], [6.05, 10.78, 18.04], [-0.0, 14.83, 18.37], [-3.81, 9.44, 18.37], [-0.0, 20.22, 18.37], [3.81, 14.83, 18.37], [-1.58, 8.09, 18.69], [-2.23, 5.39, 18.69], [2.23, 16.18, 18.69], [1.58, 18.87, 18.69], [5.72, 12.13, 20.27], [1.91, 12.13, 20.27], [-1.91, 6.74, 20.27], [1.91, 17.52, 20.27], [0.0, 13.48, 20.27], [3.81, 10.78, 20.27], [-3.81, 7.63, 20.27], [-0.0, 16.64, 20.27], [3.81, 13.94, 20.27], [-0.0, 21.11, 20.27], [-2.24, 5.39, 21.82], [-1.54, 8.16, 21.72], [1.57, 18.91, 21.84], [2.27, 16.16, 21.78], [-3.82, 9.35, 22.11], [0.02, 14.85, 22.25], [3.84, 14.86, 22.25], [-0.02, 20.24, 22.26], [2.27, 13.49, 22.47], [1.73, 10.75, 22.39], [5.78, 10.78, 22.32], [5.44, 13.44, 22.59], [1.98, 17.47, 23.96], [-1.97, 6.6, 24.05], [1.93, 12.04, 23.86], [5.89, 11.99, 23.93], [-3.61, 8.28, 24.06], [0.07, 16.16, 24.06], [0.09, 12.88, 23.93], [3.91, 11.64, 24.49], [-0.03, 18.94, 24.0], [3.8, 15.87, 24.02], [1.42, 10.63, 25.21], [-0.12, 21.38, 24.1], [-3.82, 9.83, 25.91], [-0.14, 9.38, 25.89], [-1.8, 8.72, 26.81], [-5.62, 8.19, 25.82], [-1.34, 13.68, 50.84], [0.88, 7.9, 49.11], [-3.57, 15.07, 49.11], [-1.34, 19.01, 49.37], [3.9, 7.62, 49.38], [1.04, 4.0, 49.39], [-1.34, 16.8, 47.66], [-1.33, 13.19, 47.42], [0.76, 4.22, 45.79], [4.17, 7.82, 45.79], [-1.34, 15.15, 45.85], [-3.87, 15.07, 45.81], [1.18, 7.9, 45.8], [-1.34, 13.29, 44.08], [-1.34, 16.88, 44.08], [0.79, 7.9, 42.34], [-3.48, 15.09, 42.35], [-1.34, 18.68, 42.35], [3.77, 7.92, 42.34], [1.16, 4.29, 42.35], [-1.34, 16.89, 40.61], [-1.34, 13.29, 40.61], [0.79, 4.3, 38.87], [4.15, 7.9, 38.88], [-1.34, 15.08, 38.88], [-3.85, 15.11, 38.87], [1.16, 7.88, 38.88], [-1.34, 13.29, 37.14], [-1.34, 16.88, 37.14], [0.79, 7.9, 35.4], [-3.48, 15.09, 35.41], [-1.34, 18.68, 35.41], [3.77, 7.92, 35.4], [1.16, 4.29, 35.41], [-1.34, 16.89, 33.67], [-1.34, 13.29, 33.67], [0.79, 4.24, 32.04], [4.15, 7.86, 32.0], [-1.29, 15.08, 31.86], [-3.81, 15.05, 31.85], [1.17, 7.86, 31.96], [-1.09, 13.32, 30.04], [-1.38, 16.95, 30.0], [0.76, 7.52, 28.72], [-3.57, 15.1, 28.66], [-1.37, 18.92, 28.33], [3.77, 7.87, 28.41], [1.09, 4.09, 28.65], [-1.4, 14.19, 26.58], [-1.34, 6.49, 50.84], [-6.75, 11.49, 49.11], [-3.57, 7.88, 49.11], [-1.34, 11.82, 49.37], [-3.73, 11.21, 49.38], [1.04, 18.38, 49.39], [-1.34, 9.61, 47.66], [-1.33, 6.0, 47.42], [0.76, 18.6, 45.79], [-3.45, 11.42, 45.79], [-1.34, 7.96, 45.85], [-3.87, 7.88, 45.81], [-6.44, 11.49, 45.8], [-1.34, 6.1, 44.08], [-1.34, 9.7, 44.08], [-6.84, 11.49, 42.34], [-3.48, 7.9, 42.35], [-1.34, 11.49, 42.35], [-3.85, 11.52, 42.34], [1.16, 18.67, 42.35], [-1.34, 9.7, 40.61], [-1.34, 6.1, 40.61], [0.79, 18.68, 38.87], [-3.48, 11.49, 38.88], [-1.34, 7.9, 38.88], [-3.85, 7.92, 38.87], [-6.46, 11.48, 38.88], [-1.34, 6.1, 37.14], [-1.34, 9.7, 37.14], [-6.84, 11.49, 35.4], [-3.48, 7.9, 35.41], [-1.34, 11.49, 35.41], [-3.85, 11.52, 35.4], [1.16, 18.67, 35.41], [-1.34, 9.7, 33.67], [-1.34, 6.1, 33.67], [0.75, 18.74, 31.95], [-3.4, 11.48, 31.84], [-1.39, 7.97, 31.93], [-3.89, 7.81, 31.99], [-6.43, 11.46, 31.95], [-1.39, 5.95, 30.36], [-1.43, 9.57, 30.12], [-6.72, 11.61, 28.62], [-3.41, 7.58, 28.68], [-1.33, 12.05, 27.7], [-3.65, 11.66, 28.36], [1.12, 19.13, 28.7], [-1.44, 5.74, 26.74], [6.29, 10.09, 50.84], [0.88, 15.08, 49.11], [4.06, 11.48, 49.11], [-1.34, 4.63, 49.37], [3.9, 14.81, 49.38], [1.04, 11.19, 49.39], [-1.34, 2.42, 47.66], [6.29, 9.59, 47.42], [0.76, 11.41, 45.79], [4.17, 15.01, 45.79], [6.28, 11.55, 45.85], [3.75, 11.48, 45.81], [1.18, 15.09, 45.8], [6.28, 9.7, 44.08], [-1.34, 2.51, 44.08], [0.79, 15.09, 42.34], [4.15, 11.49, 42.35], [-1.34, 4.3, 42.35], [3.77, 15.11, 42.34], [1.16, 11.48, 42.35], [-1.34, 2.51, 40.61], [6.28, 9.7, 40.61], [0.79, 11.49, 38.87], [4.15, 15.09, 38.88], [6.28, 11.49, 38.88], [3.77, 11.52, 38.87], [1.16, 15.07, 38.88], [6.28, 9.7, 37.14], [-1.34, 2.51, 37.14], [0.79, 15.09, 35.4], [4.15, 11.49, 35.41], [-1.34, 4.3, 35.41], [3.77, 15.11, 35.4], [1.16, 11.48, 35.41], [-1.34, 2.51, 33.67], [6.28, 9.7, 33.67], [0.7, 11.34, 31.93], [4.13, 15.06, 32.08], [6.31, 11.48, 31.96], [3.7, 11.61, 32.12], [1.17, 15.3, 31.89], [6.06, 9.74, 30.27], [-1.34, 2.39, 30.17], [0.81, 15.4, 28.54], [3.85, 11.71, 29.08], [-1.39, 4.35, 28.61], [3.73, 14.82, 28.69], [0.92, 10.99, 28.16], [5.99, 10.66, 26.92]], "relaxed_positions_A": [[-1.7, 18.92, 6.76], [1.7, 8.14, 6.76], [3.81, 9.62, 6.99], [-0.0, 9.26, 7.08], [-6.13, 10.79, 7.31], [-1.49, 10.79, 7.31], [1.93, 6.74, 8.76], [-1.93, 17.53, 8.76], [-5.82, 11.99, 8.93], [-1.81, 11.98, 8.93], [3.81, 8.34, 8.8], [0.0, 5.55, 8.91], [0.0, 2.13, 8.85], [-3.81, 11.46, 8.63], [0.0, 8.57, 8.92], [-3.81, 16.01, 8.84], [-6.03, 10.75, 10.45], [-5.37, 13.49, 10.3], [-2.26, 13.5, 10.3], [-1.6, 10.75, 10.45], [-0.0, 4.05, 10.6], [3.81, 9.31, 10.84], [-0.0, 9.36, 10.83], [-3.81, 14.9, 10.61], [-1.6, 18.89, 11.09], [-2.24, 16.17, 11.12], [2.24, 5.39, 11.11], [1.6, 8.11, 11.09], [-1.91, 12.13, 12.65], [-5.72, 12.13, 12.65], [-1.91, 17.52, 12.65], [1.91, 6.74, 12.65], [0.0, 2.7, 12.65], [-3.81, 10.78, 12.65], [3.81, 7.63, 12.65], [0.0, 5.85, 12.65], [-3.81, 13.94, 12.65], [0.0, 10.32, 12.65], [-2.23, 16.18, 14.23], [-1.58, 18.87, 14.23], [1.58, 8.09, 14.23], [2.23, 5.39, 14.23], [3.81, 9.44, 14.55], [0.0, 4.04, 14.55], [-3.81, 14.83, 14.55], [0.0, 9.44, 14.55], [-5.39, 13.48, 14.88], [-6.05, 10.78, 14.88], [-1.58, 10.78, 14.88], [-2.23, 13.48, 14.88], [1.91, 6.74, 16.46], [-1.91, 17.52, 16.46], [-5.72, 12.13, 16.46], [-1.91, 12.13, 16.46], [3.81, 8.09, 16.46], [0.0, 5.39, 16.46], [0.0, 2.23, 16.46], [-3.81, 11.25, 16.46], [0.0, 8.55, 16.46], [-3.81, 15.71, 16.46], [-6.05, 10.78, 18.04], [-5.39, 13.48, 18.04], [-2.23, 13.48, 18.04], [-1.58, 10.78, 18.04], [0.0, 4.04, 18.37], [3.81, 9.44, 18.37], [0.0, 9.44, 18.37], [-3.81, 14.83, 18.37], [-1.58, 18.87, 18.69], [-2.23, 16.18, 18.69], [2.23, 5.39, 18.69], [1.58, 8.09, 18.69], [-1.91, 12.13, 20.27], [-5.72, 12.13, 20.27], [-1.91, 17.52, 20.27], [1.91, 6.74, 20.27], [0.0, 2.7, 20.27], [-3.81, 10.78, 20.27], [3.81, 7.63, 20.27], [0.0, 5.85, 20.27], [-3.81, 13.94, 20.27], [0.0, 10.32, 20.27], [-2.25, 16.19, 21.87], [-1.57, 18.9, 21.84], [1.56, 8.07, 21.92], [2.25, 5.38, 21.81], [3.86, 9.28, 22.09], [0.05, 4.03, 22.28], [-3.86, 14.88, 22.31], [-0.01, 9.4, 22.15], [-5.41, 13.47, 22.68], [-5.89, 10.77, 22.4], [-1.58, 10.83, 22.57], [-2.23, 13.55, 22.61], [1.93, 6.7, 24.1], [-1.86, 17.36, 24.15], [-5.99, 11.94, 24.04], [-1.83, 12.2, 24.01], [3.87, 8.26, 24.26], [0.06, 5.59, 23.87], [-0.04, 2.36, 24.19], [-3.84, 11.52, 24.27], [-0.3, 8.63, 24.09], [-3.87, 15.94, 24.1], [-6.0, 10.9, 25.94], [-1.46, 11.18, 25.9], [3.33, 9.57, 26.03], [0.34, 19.97, 25.72], [-1.08, 18.44, 26.49], [1.41, 8.1, 26.24], [-1.7, 8.13, 6.76], [1.7, 18.92, 6.76], [-3.82, 9.62, 6.99], [-0.0, 20.04, 7.08], [1.49, 10.79, 7.31], [6.13, 10.79, 7.31], [1.93, 17.53, 8.76], [-1.93, 6.74, 8.76], [1.81, 11.99, 8.93], [5.82, 11.98, 8.93], [-3.82, 8.34, 8.8], [0.0, 16.33, 8.91], [0.0, 12.92, 8.85], [3.81, 11.46, 8.63], [0.0, 19.35, 8.92], [3.81, 16.01, 8.84], [1.6, 10.75, 10.45], [2.25, 13.49, 10.3], [5.37, 13.5, 10.3], [6.03, 10.75, 10.45], [-0.0, 14.84, 10.6], [-3.81, 9.31, 10.84], [-0.0, 20.14, 10.83], [3.81, 14.9, 10.61], [-1.6, 8.11, 11.09], [-2.24, 5.39, 11.12], [2.24, 16.17, 11.11], [1.6, 18.89, 11.09], [5.72, 12.13, 12.65], [1.91, 12.13, 12.65], [-1.91, 6.74, 12.65], [1.91, 17.52, 12.65], [0.0, 13.48, 12.65], [3.81, 10.78, 12.65], [-3.81, 7.63, 12.65], [0.0, 16.64, 12.65], [3.81, 13.94, 12.65], [0.0, 21.11, 12.65], [-2.23, 5.39, 14.23], [-1.58, 8.09, 14.23], [1.58, 18.87, 14.23], [2.23, 16.18, 14.23], [-3.81, 9.44, 14.55], [0.0, 14.83, 14.55], [3.81, 14.83, 14.55], [0.0, 20.22, 14.55], [2.23, 13.48, 14.88], [1.58, 10.78, 14.88], [6.05, 10.78, 14.88], [5.39, 13.48, 14.88], [1.91, 17.52, 16.46], [-1.91, 6.74, 16.46], [1.91, 12.13, 16.46], [5.72, 12.13, 16.46], [-3.81, 8.09, 16.46], [0.0, 16.18, 16.46], [0.0, 13.02, 16.46], [3.81, 11.25, 16.46], [0.0, 19.33, 16.46], [3.81, 15.71, 16.46], [1.58, 10.78, 18.04], [2.23, 13.48, 18.04], [5.39, 13.48, 18.04], [6.05, 10.78, 18.04], [0.0, 14.83, 18.37], [-3.81, 9.44, 18.37], [0.0, 20.22, 18.37], [3.81, 14.83, 18.37], [-1.58, 8.09, 18.69], [-2.23, 5.39, 18.69], [2.23, 16.18, 18.69], [1.58, 18.87, 18.69], [5.72, 12.13, 20.27], [1.91, 12.13, 20.27], [-1.91, 6.74, 20.27], [1.91, 17.52, 20.27], [0.0, 13.48, 20.27], [3.81, 10.78, 20.27], [-3.81, 7.63, 20.27], [0.0, 16.64, 20.27], [3.81, 13.94, 20.27], [0.0, 21.11, 20.27], [-2.22, 5.39, 21.83], [-1.54, 8.15, 21.75], [1.57, 18.9, 21.85], [2.27, 16.15, 21.79], [-3.81, 9.37, 22.11], [0.03, 14.84, 22.25], [3.84, 14.86, 22.25], [-0.02, 20.24, 22.27], [2.27, 13.48, 22.48], [1.73, 10.75, 22.42], [5.79, 10.77, 22.33], [5.44, 13.43, 22.57], [1.99, 17.46, 23.97], [-1.97, 6.61, 24.02], [1.93, 12.05, 23.89], [5.89, 12.0, 23.92], [-3.62, 8.28, 24.08], [0.07, 16.17, 24.05], [0.08, 12.87, 23.94], [3.93, 11.62, 24.51], [-0.0, 18.95, 24.02], [3.79, 15.86, 24.02], [1.43, 10.64, 25.25], [-0.13, 21.39, 24.12], [-3.81, 9.82, 25.92], [-0.12, 9.38, 25.9], [-1.77, 8.74, 26.86], [-5.61, 8.18, 25.87], [-1.35, 13.68, 50.88], [0.87, 7.89, 49.14], [-3.57, 15.07, 49.14], [-1.35, 19.01, 49.41], [3.89, 7.61, 49.41], [1.03, 4.0, 49.43], [-1.35, 16.8, 47.7], [-1.34, 13.18, 47.46], [0.76, 4.22, 45.83], [4.17, 7.82, 45.83], [-1.35, 15.14, 45.88], [-3.88, 15.07, 45.84], [1.17, 7.9, 45.84], [-1.35, 13.29, 44.12], [-1.35, 16.88, 44.12], [0.78, 7.9, 42.38], [-3.49, 15.08, 42.38], [-1.35, 18.68, 42.38], [3.76, 7.92, 42.38], [1.16, 4.28, 42.38], [-1.35, 16.88, 40.65], [-1.35, 13.29, 40.65], [0.78, 4.3, 38.91], [4.14, 7.89, 38.91], [-1.35, 15.08, 38.91], [-3.86, 15.11, 38.91], [1.16, 7.88, 38.91], [-1.35, 13.29, 37.18], [-1.35, 16.88, 37.18], [0.78, 7.9, 35.44], [-3.49, 15.08, 35.44], [-1.35, 18.68, 35.44], [3.76, 7.92, 35.44], [1.16, 4.28, 35.44], [-1.35, 16.88, 33.71], [-1.35, 13.29, 33.71], [0.79, 4.24, 32.05], [4.15, 7.85, 32.02], [-1.29, 15.08, 31.88], [-3.82, 15.03, 31.89], [1.15, 7.83, 32.0], [-1.1, 13.33, 30.09], [-1.4, 16.95, 30.06], [0.74, 7.53, 28.72], [-3.57, 15.1, 28.68], [-1.39, 18.94, 28.34], [3.76, 7.89, 28.5], [1.07, 4.08, 28.63], [-1.37, 14.19, 26.64], [-1.35, 6.49, 50.88], [-6.75, 11.49, 49.14], [-3.57, 7.88, 49.14], [-1.35, 11.82, 49.41], [-3.73, 11.21, 49.41], [1.03, 18.38, 49.43], [-1.35, 9.61, 47.7], [-1.34, 6.0, 47.46], [0.76, 18.59, 45.83], [-3.46, 11.42, 45.83], [-1.35, 7.96, 45.88], [-3.88, 7.88, 45.84], [-6.45, 11.49, 45.84], [-1.35, 6.1, 44.12], [-1.35, 9.69, 44.12], [-6.84, 11.49, 42.38], [-3.49, 7.89, 42.38], [-1.35, 11.49, 42.38], [-3.86, 11.52, 42.38], [1.16, 18.66, 42.38], [-1.35, 9.69, 40.65], [-1.35, 6.1, 40.65], [0.78, 18.68, 38.91], [-3.49, 11.49, 38.91], [-1.35, 7.89, 38.91], [-3.86, 7.92, 38.91], [-6.47, 11.47, 38.91], [-1.35, 6.1, 37.18], [-1.35, 9.69, 37.18], [-6.84, 11.49, 35.44], [-3.49, 7.89, 35.44], [-1.35, 11.49, 35.44], [-3.86, 11.52, 35.44], [1.16, 18.66, 35.44], [-1.35, 9.69, 33.71], [-1.35, 6.1, 33.71], [0.74, 18.73, 31.98], [-3.4, 11.5, 31.85], [-1.4, 7.97, 31.96], [-3.89, 7.8, 32.03], [-6.42, 11.47, 32.01], [-1.41, 5.95, 30.39], [-1.42, 9.57, 30.17], [-6.71, 11.6, 28.64], [-3.41, 7.62, 28.68], [-1.31, 12.04, 27.72], [-3.65, 11.65, 28.4], [1.1, 19.09, 28.75], [-1.51, 5.74, 26.78], [6.28, 10.08, 50.88], [0.87, 15.08, 49.14], [4.05, 11.48, 49.14], [-1.35, 4.63, 49.41], [3.89, 14.8, 49.41], [1.03, 11.19, 49.43], [-1.35, 2.42, 47.7], [6.28, 9.59, 47.46], [0.76, 11.41, 45.83], [4.17, 15.01, 45.83], [6.27, 11.55, 45.88], [3.75, 11.48, 45.84], [1.17, 15.08, 45.84], [6.28, 9.69, 44.12], [-1.35, 2.5, 44.12], [0.78, 15.08, 42.38], [4.14, 11.49, 42.38], [-1.35, 4.3, 42.38], [3.76, 15.11, 42.38], [1.16, 11.47, 42.38], [-1.35, 2.51, 40.65], [6.27, 9.69, 40.65], [0.78, 11.49, 38.91], [4.14, 15.08, 38.91], [6.27, 11.49, 38.91], [3.76, 11.52, 38.91], [1.16, 15.07, 38.91], [6.28, 9.69, 37.18], [-1.35, 2.5, 37.18], [0.78, 15.08, 35.44], [4.14, 11.49, 35.44], [-1.35, 4.3, 35.44], [3.76, 15.11, 35.44], [1.16, 11.47, 35.44], [-1.35, 2.51, 33.71], [6.27, 9.69, 33.71], [0.69, 11.35, 31.95], [4.12, 15.05, 32.11], [6.31, 11.48, 32.0], [3.69, 11.6, 32.17], [1.16, 15.3, 31.95], [6.09, 9.74, 30.33], [-1.34, 2.39, 30.21], [0.8, 15.45, 28.57], [3.86, 11.67, 29.12], [-1.42, 4.36, 28.63], [3.71, 14.78, 28.74], [0.93, 10.98, 28.19], [6.01, 10.58, 27.02]], "largest_force_eV_per_A": 0.021}, "notes_on_the_results": {"warnings": ["La₂Zr₂O₇'s bare levels, and so the dipole, are those of its partly filled plane, and may be far from a real surface's. So may the line-up, where the crystals hardly bond.", "Ba₂HfS₄'s bare levels, and so the dipole, are those of its partly filled plane, and may be far from a real surface's. So may the line-up, where the crystals hardly bond.", "The joined cell has rearranged, moving an atom of O in La₂Zr₂O₇ by 2.1 Å, and another search could end elsewhere.", "Alone, the slab of La₂Zr₂O₇ has rearranged, moving an atom of O by 2.2 Å, much as in the joined cell. Its bare levels are that slab's, and the work is measured against it."]}, "run_times": ["structure search with the learned potential PET-MAD and D3 (367 atoms): 1,314 s on 16 vCPUs (AMD EPYC).", "r²SCAN+rVV10 potentials and edges of a bulk crystal in our DFT code, 2 runs (7 to 22 atoms): 9 to 10 s each on 16 vCPUs (AMD EPYC).", "HSE06 band edges of a bulk crystal in our DFT code (22 atoms): 13 s on 60 vCPUs (AMD EPYC).", "HSE06 band edges of a bulk crystal in our DFT code (7 atoms): 9 s on 16 vCPUs (AMD EPYC).", "r²SCAN+rVV10 relaxation of a slab in our DFT code (367 atoms): 2,402 s on 60 vCPUs (Intel Xeon).", "r²SCAN+rVV10 single point of a slab in our DFT code (367 atoms): 491 s on 60 vCPUs (Intel Xeon).", "r²SCAN+rVV10 relaxation of a slab in our DFT code, 2 runs (147 to 220 atoms): 492 to 572 s each on 16 vCPUs (Intel Xeon).", "r²SCAN+rVV10 single point of a slab in our DFT code, 2 runs (147 to 220 atoms): 223 to 318 s each on 16 vCPUs (Intel Xeon)."]}